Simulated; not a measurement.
{"material": "amorphous Si₃N₂O₃ on Si(001), slab 2 of 3", "what": "A dielectric film's permittivity, and the inverse capacitance of its ideal interface, calculated in r²SCAN+rVV10", "check_against_measurements": "Neither the interface capacitance nor the permittivity was checked against measurements on such a channel. On six capacitors the same method's interface capacitance failed its check, doing worse than guessing. So it is only this model interface's, and shouldn't be taken for a real device's.", "starting_cell": "A slab has 21 Å of the channel, at r²SCAN's lattice from VASP, under 14 Å of the insulator, in a cell of 59 Å² with vacuum on both sides. Hydrogen closes the channel's back, and one of its deep planes is held. The film is one small network of tetrahedra, which stands in for the glass but repeats with the cell. Its own bonds all join a cation to an anion, hydrogen closes its top, and the interface is abrupt, with no interlayer. By our own rule, the channel's 8 cut bonds go to the film's anions. 16 networks were annealed by switching bonds under a model of springs. The learned potential PET-MAD relaxed 12 of low energy, of which 12 kept their bonds. r²SCAN in our DFT code (PAW, 500 eV) relaxed the lowest 3 of those to 0.04 eV/Å. The runs that made it aren't among those below.", "relaxation": "r²SCAN+rVV10 in our DFT code relaxed that cell again, to 0.01 eV/Å, on r²SCAN's lattice, at which it leaves the channel in slight tension (about 0.6% in Ge), with no spin and with only its lowest 3 Å held. No atom moved more than 0.44 Å. It wasn't searched for unstable modes.", "warnings": ["The channel is only about 2 to 3 nm thick, so it is a quantum well and not a wafer's inversion layer. The inverse capacitance includes the carriers' depth in it, and so depends on its thickness, on their sign and density, and on whether the interface holds them. In many such cells they spread through the whole well.", "The k-mesh is too coarse to resolve the subbands away from Γ, or any other valleys, and there is no spin–orbit coupling. Neither effect was tested.", "So small a cell of a glass gives only rough values."], "definitions": "The permittivity is along the film's normal. For a film of thickness t, 1/C per area is t/(ε ε₀) plus this one interface's inverse capacitance, and a capacitor's other interface adds its own. t counts from an arbitrary plane between the two sides, at the height 27.97 Å in the structure below, and each Å by which that plane is moved into the film adds 11.29/ε m²/F. A negative value only means that the film acts thinner than t. The added oxide thickness is the same quantity in Å of SiO₂. The channel's quantum capacitance is left out, and is a further term in series, which can be far larger.", "with_relaxed_ions": {"method": "r²SCAN+rVV10, on 4×4 k-points with 0.026 eV of Fermi–Dirac smearing. A charged sheet over the film draws in 3×10¹² electrons per cm², and the values come from a straight line through the potential's change in the film. The ions relax in its field, at 0 K, with the film free along its normal and in shear but clamped in its plane. Constant forces cancel those that the first relaxation left.", "program": "Our DFT code (PAW, 500 eV)", "known_error": "The inverse capacitance depends on the model by several m²/F. Two of CaF₂ on Si(111), with 20 and 30 Å of Si, differ by 3.2. Four of SiO₂ on Si(001), with different bonding, were nearly 5 apart in a trial, which missed our bar of 2.9. The permittivity's error is unknown here. In thicker, unstrained crystalline films on metals it was a median of 4% from measurements, but four of five above 30 were 18 to 110% too high.", "warnings": ["Some of these results are doubtful; see the notes after them."], "why_null": "The film is too thin or uneven for one permittivity, which varies by 6% in its middle.", "errors_from_the_lines_bend_and_any_leak_alone": {"permittivity": 0.3, "inverse_capacitance_m2_per_F": 0.9}, "static_permittivity": null, "inverse_interface_capacitance_m2_per_F": 7.3, "added_oxide_thickness_A": 2.5, "notes_on_the_results": {"warnings": ["The gate stack's results may be inaccurate because the permittivity varies by 5.5% near the middle of the film. Use a thicker film of one material."]}}, "with_frozen_ions": {"method": "r²SCAN+rVV10, on 4×4 k-points with 0.026 eV of Fermi–Dirac smearing. A charged sheet over the film draws in 3×10¹² electrons per cm², and the values come from a straight line through the potential's change in the film. The ions are frozen.", "program": "Our DFT code (PAW, 500 eV)", "known_error": "The inverse capacitance depends on the model by several m²/F. Two of CaF₂ on Si(111), with 20 and 30 Å of Si, differ by 3.2. Four of SiO₂ on Si(001), with different bonding, were nearly 5 apart in a trial, which missed our bar of 2.9. The permittivity's error is unknown here. In thicker, unstrained crystalline films on metals it was 5% too high on average.", "warnings": ["Some of these results are doubtful; see the notes after them."], "why_null": "The film is too thin or uneven for one permittivity, which varies by 5% in its middle. The inverse capacitance's own estimated error is 1.6 m²/F.", "errors_from_the_lines_bend_and_any_leak_alone": {"permittivity": 0.2, "inverse_capacitance_m2_per_F": 2.0}, "electronic_permittivity": null, "inverse_interface_capacitance_m2_per_F": null, "added_oxide_thickness_A": null, "notes_on_the_results": {"warnings": ["The gate stack's results may be inaccurate because the permittivity varies by 5.3% near the middle of the film. Use a thicker film of one material."]}}, "structure": {"about": "As relaxed above.", "cell_in_the_plane_A": [[7.693, 0.0], [0.0, 7.693]], "symbols": "Si Si Si Si Si Si Si Si Si Si Si Si Si Si Si Si Si Si Si Si Si Si Si Si Si Si Si Si Si Si Si Si Si Si Si Si Si Si Si Si Si Si Si Si Si Si Si Si Si Si Si Si Si Si Si Si Si Si Si Si Si Si Si Si H H H H H H H H Si Si Si Si Si Si Si Si Si Si Si Si Si Si Si Si Si Si Si Si Si Si Si Si O O O O O O O O O O O O O O O O O O O O O O O O O N N N N N N N N N N N N N N N N N H H H H H", "positions_A": "0.45 3.85 27.78; 0.22 0.06 27.50; 3.30 0.07 27.78; 3.63 3.68 27.77; 0.03 5.72 26.39; 0.05 2.02 26.30; 3.86 5.74 26.59; 3.76 1.86 26.32; 1.99 5.74 25.07; 1.92 1.96 24.90; 5.74 5.76 25.14; 5.75 1.93 25.06; 1.94 3.89 23.61; 1.94 7.65 23.68; 5.78 7.67 23.73; 5.72 3.86 23.72; 7.66 3.87 22.35; 7.69 7.66 22.35; 3.87 7.68 22.34; 3.86 3.86 22.29; 7.67 5.76 20.96; 7.69 1.92 21.01; 3.86 5.78 20.95; 3.86 1.91 20.98; 1.92 5.77 19.62; 1.92 1.92 19.64; 5.77 5.78 19.58; 5.78 1.92 19.62; 1.92 3.84 18.27; 1.92 7.70 18.27; 5.78 7.70 18.24; 5.77 3.84 18.25; 0.01 3.84 16.90; 7.70 7.70 16.89; 3.84 7.70 16.90; 3.84 3.84 16.90; 0.00 5.77 15.54; 0.00 1.93 15.54; 3.84 5.77 15.55; 3.84 1.92 15.54; 1.93 5.77 14.19; 1.92 1.92 14.18; 5.77 5.77 14.19; 5.77 1.92 14.19; 1.92 3.85 12.82; 1.92 7.69 12.83; 5.77 7.69 12.83; 5.77 3.85 12.83; 7.69 3.85 11.47; 7.69 7.69 11.47; 3.85 7.69 11.47; 3.85 3.85 11.47; 0.00 5.77 10.11; 0.00 1.92 10.11; 3.85 5.77 10.11; 3.85 1.92 10.11; 1.92 5.77 8.75; 1.92 1.92 8.76; 5.77 5.77 8.75; 5.77 1.92 8.75; 1.92 3.85 7.41; 1.92 0.00 7.41; 5.77 0.00 7.41; 5.77 3.85 7.41; 0.80 3.85 6.50; 3.05 3.85 6.50; 0.80 0.00 6.50; 3.05 0.00 6.50; 4.64 0.00 6.50; 6.90 0.00 6.50; 4.64 3.85 6.50; 6.90 3.85 6.50; 6.23 0.97 31.77; 0.37 4.56 33.39; 6.04 4.84 38.01; 5.00 0.72 35.81; 4.77 7.45 38.58; 1.44 2.11 37.88; 1.40 5.05 38.05; 4.84 3.41 42.30; 3.78 5.89 36.31; 3.43 4.94 33.71; 5.70 3.57 35.23; 2.47 6.47 40.27; 3.57 3.53 39.62; 4.23 6.35 42.80; 3.94 2.10 33.30; 3.80 1.88 30.23; 5.57 7.18 29.46; 6.09 2.32 38.06; 7.23 7.32 34.21; 2.25 0.59 35.16; 7.51 7.41 39.09; 5.71 5.87 32.14; 0.69 2.93 30.66; 5.83 4.20 29.74; 4.21 6.07 32.81; 1.83 5.04 33.99; 6.83 0.87 33.26; 2.92 6.39 41.80; 5.98 7.44 39.68; 1.92 1.46 36.48; 6.72 0.21 28.59; 2.25 5.73 36.85; 2.04 3.83 28.17; 1.01 3.60 37.52; 7.08 3.63 34.31; 3.64 3.16 41.20; 5.77 4.46 31.34; 0.76 3.86 31.98; 6.30 7.47 35.52; 1.01 7.19 40.18; 1.71 0.04 28.20; 2.72 2.34 38.87; 1.01 7.37 34.80; 5.51 5.62 28.97; 2.19 2.26 30.42; 3.41 7.50 39.43; 7.33 1.74 30.92; 3.60 3.60 32.87; 2.55 1.41 33.78; 5.29 5.07 42.35; 4.62 1.62 31.77; 7.64 1.37 38.42; 4.49 3.22 29.28; 4.91 2.09 34.77; 5.04 1.08 37.51; 4.37 4.75 35.16; 2.48 4.95 39.44; 5.31 3.58 39.10; 4.10 0.39 29.31; 6.05 7.13 31.07; 7.02 5.93 33.27; 7.48 3.77 29.38; 6.23 3.56 36.84; 7.53 5.80 38.30; 4.85 6.01 37.65; 3.66 7.41 35.52; 6.13 5.34 41.84; 3.68 6.09 44.14; 6.03 2.60 41.99; 4.24 3.04 43.60; 4.96 7.63 42.71"}, "run_times": ["r²SCAN+rVV10 relaxation of the stack in our DFT code (143 atoms): 241 s on 32 vCPUs (AMD EPYC).", "r²SCAN+rVV10 gating of the stack with frozen ions in our DFT code (143 atoms): 510 s on 16 vCPUs (AMD EPYC).", "r²SCAN+rVV10 gating of the stack with relaxed ions in our DFT code (143 atoms): 1,374 s on 32 vCPUs (AMD EPYC)."]}